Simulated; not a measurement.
{"formula": "V12AuSi3", "space_group": "Pmmm", "property": "orbital make-up of the electronic states", "method": {"name": "r²SCAN, with Löwdin's projections of the states", "program": "our DFT code", "known_error": "In our tests on 61 crystals, our DFT code and VASP agreed within 0.05 eV on a centre and 1 point on a share nine times in ten, but another choice of orbitals often changes a share by 10 to 60% of itself, and typically moves a centre by 0.1 eV, or by 0.3 for an early metal's d and 0.7 for a metal's p."}, "notes": ["Our DFT code projects the states on free atoms' orbitals, made orthogonal by Löwdin's method, and our own script averages over energy, so counts and shares are approximate.", "A shell's centre is the mean energy of the middle 80% of its filled states, over all its element's atoms, and its marks are the means around their 10% and 90% points. Its count includes its share of the bonds, so a formally empty shell has one too.", "Energies are from the Fermi level, and states are counted down to −12 eV, or −17 for V 3d and Si 3p. A shell may have gaps between its marks, so its centre is a mean and needn't be a level. Weight in a distant band can pull a mark far out, and the centre too.", "Densities of states are of both spins, and are converged to about 5%, except beside narrow peaks and in dips. Those at the Fermi level are averaged over about 0.1 eV, so beside a steep edge they take in its tail.", "The rest of the states lies in shells that aren't named, such as most elements' outer s, or in no orbital, as between the atoms. Most metals' empty p shells aren't projected on, so their neighbours' counts and shares take in part of that weight.", "These states are calculated without spin–orbit coupling, which would split Au 5d."], "caution": "The crystal's structure or ground state is in some doubt; see the notes after the results.", "structure": {"cell": {"a": 4.746, "b": 4.718, "c": 9.448}, "sites": [["V", "2m", 0, 0.2442, 0], ["V", "2n", 0, 0.2539, 0.5], ["V", "2s", 0.5, 0, 0.1269], ["V", "2s", 0.5, 0, 0.3705], ["V", "4x", 0.2466, 0.5, 0.2586], ["Au", "1f", 0.5, 0.5, 0], ["Si", "1h", 0.5, 0.5, 0.5], ["Si", "2q", 0, 0, 0.2534]], "relaxed_in": "r²SCAN", "starting_structure": "a guess, made by putting other elements into another crystal's structure, and relaxing or resizing it with learned potentials"}, "values": {"filled_shells": {"V 3d": {"electrons_per_atom": 4.0, "centre_eV": -1.58, "lower_mark_eV": -4.1, "upper_mark_eV": -0.3}, "Au 5d": {"electrons_per_atom": 9.3, "centre_eV": -6.27, "lower_mark_eV": -6.5, "upper_mark_eV": -5.0}, "Si 3p": {"electrons_per_atom": 3.2, "centre_eV": -3.6, "lower_mark_eV": -5.1, "upper_mark_eV": -1.5}}, "states_at_the_fermi_level_per_eV_per_atom": 1.15, "mean_states_per_eV_per_atom_in_ranges_from_the_fermi_level": {"−1.5 to 0 eV": 1.15, "−0.3 to 0 eV": 1.24, "0 to 0.3 eV": 0.94, "0 to 1.5 eV": 0.71}, "shares_at_the_fermi_level_percent": {"V 3d": 85, "Si 3p": 3, "Au 5d": 1, "the rest": 11}, "states_at_the_fermi_level_per_eV_per_atom_of_its_element": {"V 3d": 1.3, "Au 5d": 0.21, "Si 3p": 0.2}}, "ground_state": {"method": "r²SCAN", "program": "our DFT code", "energy_above_hull_meV_per_atom": 16, "magnetic_order": "antiferromagnetic"}, "notes_on_the_results": {"notes": ["Within 1.5 eV of the Fermi level the density of states, per eV and atom and averaged over about 0.1 eV, is highest (1.31) at the lower end of that range. Within 1.5 eV of the Fermi level it is lowest (0.50) at +0.65 eV.", "The remaining notes are on the crystal's structure and ground state.", "DFT often gives a metal weak moments that the real one lacks, so this one's may not be real.", "In its magnetic order, a distortion strains the crystal by up to 0.2% and shifts atoms by up to 0.05 Å, which is averaged out in the structure that is given."]}, "run_times": {"this_property": ["Our DFT code, r²SCAN single point with density of states (16 atoms, 256 k-points, 1,372-point k-mesh for the density of states, spin-polarised): 6.4 min on 16 vCPUs (AMD EPYC)."]}}